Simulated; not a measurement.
{"step": "N(CH3)2* → CH3NCH2* + H*", "face": "D0₂₃-ZrAl₃(110)", "method": "r²SCAN+rVV10 single points in two plane-wave PAW programs, our DFT code and VASP 6.6.1 (at 600 eV, mostly on its GW or hard potentials, with real-space projectors and from a rough start in RPBE), on a saddle and the minima on its two sides, as rev-vdW-DF2 made them from a learned potential's path. They share the slab of 84 atoms, the k-mesh and the smearing. Both values are without spin, so that they can be compared. rev-vdW-DF2 found no moment at the saddle, though r²SCAN may have a lower, magnetic state. The minima needn't be the lowest states of the reactants and products, and a star marks what is adsorbed. This tests the programs, and says nothing of the functional's own error.", "bonded": {"before": "N to 2 Al", "top": "H to 1 Al; N to 1 Al", "after": "H to 1 Al; N to 1 Al"}, "top_above_the_minimum_before_it_eV": {"our DFT code": 1.673, "VASP": 1.676, "difference": "0.003 eV, 0.2% of their mean size"}, "top_above_the_minimum_after_it_eV": {"our DFT code": 0.032, "VASP": 0.032, "difference": "0.000 eV, of values near zero"}, "run_times": ["r²SCAN+rVV10 single point on a slab in our DFT code, with a search for lower electronic states, 3 runs (93 atoms): 199 to 228 s each on 16 vCPUs (Intel Xeon)."]}